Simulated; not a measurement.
{"series": "Thermal ALD on tetragonal MoSi₂(110) from MoCl4", "what_changes": "the co-reactant", "about": "These values are gathered from the members' own records, and the series may have further members that aren't given here. A pair of members is compared in the methods that have both. The methods disagree on it if two put it in opposite orders, each by more than any stated margin, and it's otherwise too close to tell if one is within that margin. Signs are counted likewise. A percentage is null where the mean size is within the margin. Agreement between methods doesn't show that they're right.", "quantities": [{"quantity": "the lowest temperature at which the film grows, limited or not, in K", "methods_and_checks": ["Our own mean-field simulations of thermal ALD on one face of the film, every 25 °C from 50 to 650 °C, with rate constants from plane-wave DFT: rev-vdW-DF2's structures and vibrations, and each functional's single points. Doses are 10 Pa of the precursor for 2 s and 100 Pa of each co-reactant for 10 s. optB88-vdW is close kin to rev-vdW-DF2, and RPBE has no dispersion, which can give a molecule a false barrier to landing. The model has only the film's own surface and buries free carbon only where a quantity says so, so it can miss the decomposition that ends a real window. It assumes that by-products never return, so that an uphill cycle can run, that a dose of Si or B limits itself, and that just one layer of a compound film can react in a cycle, and mixes freely. It also assumes that H and a co-reactant's own species don't crowd the precursor's, though in DFT's layers they do. Many windows rest on that, so a note gives rev-vdW-DF2's value with shared crowding where it differs. Each cycle has its own list of steps, whose choice can change a carbon-bearing precursor's growth hundreds of times, and decide whether there is any. A full layer can jam, since a step's products need their whole size in it, which can give a false lack of growth. Growth counts as the film's where it's near its composition, the precursor doesn't go on depositing with its residues, and no one foreign solid stays favoured, with over one atom a nm² of its foreign elements on the face, through all the doses (in unlimited growth, the precursor's) of the last cycle, or of most of the last ones where they swing. One usually is after some dose, so a real film may be impure. Growth doesn't count as self-limited where a longer dose of the precursor, or of a co-reactant with Al or Zn, was found to raise the deposit steeply, to several layers. All four functionals put every checked deposition from a halide, a carbonyl or RuO4 too far uphill, by about half of its enthalpy's mean size, so a lack of growth, or etching, may be false even where they agree. This model missed our pass mark against published processes (70% of each outcome right, and temperatures within 50 K, better than guessing their median and 75% in order). So did an earlier version, whose cases guided its changes. It ran at its own doses, on flat faces, and is fitted to no case, but wasn't built blind to any. Growth counted, self-limited or not, at any temperature that the paper tried, unless one foreign solid stayed favoured. The figures are rev-vdW-DF2's. Its new cases are too few for a pass. Of 6 processes that grew the metal, it grew it in 3, but all of those are just old cases with one more dose. In 6 that grew an oxide or a nitride, it grew no metal, but nothing else either. For 7 precursors, its temperatures of decomposition were a mean 219 K from the published ones (42% of the absolute temperature; +162 K with its sign), or 120 K (23%; +40 K) if their carbon can become graphite, against 85 K for guessing their median. Many of the published ones are only upper bounds, and one is disputed. On the old cases, which are no test of the changes, it grew the metal in 19 of the 24 that did (RPBE in 4, and rev-vdW-DF2 in 2 if every adsorbate crowds every other), and wrongly in 3 of the 11 that didn't. It was off by 78 K (16%; +58 K) in 18 lowest reported temperatures of growth, against 47 K for guessing, and by 267 K (50%; +255 K) in 8 of decomposition, or 126 K (24%; +37 K) with graphite, against 86 K. Temperatures outside 50 to 650 °C count as those ends, and without graphite 9 of the 15 precursors didn't decompose below 650 °C. Most of the processes that grew the metal burn the ligands of Ru, Rh or Ir, and none confirms the model's growth from a chloride, or of a silicide or an aluminide. The model also missed our pass mark on published processes for Co, Cu, Ni, Pt, W and four nitrides, with no silicide or aluminide among them. They were listed beforehand, but the model was then changed after runs on closely related cycles, and a few weren't calculated. In rev-vdW-DF2 it grew the metal in 13 of 15 that did (7 if every adsorbate crowds every other, and 4 in RPBE), though two of those were only a Cu precursor's own decomposition. The count stayed at 13 until more of nitrogen's steps were added, which made it 14, but that came after these results had been seen, so the gain is no test. It grew the metal in just 2 of 12 more that had been set aside as poorer tests. It grew a conducting nitride in 2 of 10 that did, and only from 450 °C. Of 28 that gave an oxide, another nitride or nothing, it wrongly grew the conductor in 11 (4 with that crowding), and nothing in 14. With O₂ or O₃ as the only co-reactant, all 12 processes of Co, Cu, Ni and W really gave oxides, but it gave the metal in 7. It was off by a mean 122 K (23% of the absolute temperature; +89 K with its sign) in 11 lowest reported temperatures of growth, most of all on the nitrides, against 79 K for guessing their median. In 11 temperatures of decomposition, many only bounds and none on Cu or Ni, it was off by 264 K (51%; +264 K), or 135 K (26%; +84 K) with graphite, against 66 K. Those figures count as 650 °C the 2 that didn't grow below that, and the 7 that didn't decompose (1 with graphite)."], "members": [{"member": "Si2Cl6 and then H2", "note": "With shared crowding, 648 K. MoCl3 leaves as fast as its vapour pressure in the model allows at 350 °C in rev-vdW-DF2; 350 to 425 °C in r²SCAN+rVV10. That rate is an upper bound, and the pressure can be several powers of ten off, so any etching, onset or end of growth there is unsure.", "rev-vdW-DF2": 398.0, "r²SCAN+rVV10": 498.0, "optB88-vdW": 398.0, "RPBE": 423.0}, {"member": "Si2H6", "note": "With shared crowding, 523 K. MoCl3 leaves as fast as its vapour pressure in the model allows at 350 °C in rev-vdW-DF2; 350 to 450 °C in r²SCAN+rVV10. That rate is an upper bound, and the pressure can be several powers of ten off, so any etching, onset or end of growth there is unsure.", "rev-vdW-DF2": 473.0, "r²SCAN+rVV10": 523.0, "optB88-vdW": 448.0, "RPBE": 423.0}, {"member": "Si3H8", "note": "With shared crowding, 523 K. MoCl3 leaves as fast as its vapour pressure in the model allows at 350 °C in rev-vdW-DF2; 350 to 450 °C in r²SCAN+rVV10. That rate is an upper bound, and the pressure can be several powers of ten off, so any etching, onset or end of growth there is unsure.", "rev-vdW-DF2": 448.0, "r²SCAN+rVV10": 523.0, "optB88-vdW": 448.0, "RPBE": 423.0}, {"member": "SiCl4 and then H2", "note": "None up to 923 K in rev-vdW-DF2, r²SCAN+rVV10, optB88-vdW and RPBE."}, {"member": "SiH2I2", "note": "With shared crowding, 523 K. MoCl3 leaves as fast as its vapour pressure in the model allows at 350 °C in rev-vdW-DF2; 350 to 450 °C in r²SCAN+rVV10. That rate is an upper bound, and the pressure can be several powers of ten off, so any etching, onset or end of growth there is unsure.", "rev-vdW-DF2": 448.0, "r²SCAN+rVV10": 548.0, "optB88-vdW": 423.0, "RPBE": 423.0}, {"member": "SiH3CH3", "note": "None up to 923 K in rev-vdW-DF2, r²SCAN+rVV10, optB88-vdW and RPBE. With shared crowding, 548 K. The cycles already deposit from 573 K in r²SCAN+rVV10 (solid C) and 448 K in optB88-vdW (solid C), and only the favouring of that solid keeps this from counting. How much of it would form wasn't calculated. MoCl3 leaves as fast as its vapour pressure in the model allows at 350 to 375 and 425 °C in r²SCAN+rVV10. That rate is an upper bound, and the pressure can be several powers of ten off, so any etching, onset or end of growth there is unsure."}, {"member": "SiH3Cl", "note": "With shared crowding, none. MoCl3 leaves as fast as its vapour pressure in the model allows at 350 °C in rev-vdW-DF2; 350 to 450 °C in r²SCAN+rVV10. That rate is an upper bound, and the pressure can be several powers of ten off, so any etching, onset or end of growth there is unsure.", "rev-vdW-DF2": 498.0, "r²SCAN+rVV10": 573.0, "optB88-vdW": 498.0, "RPBE": 448.0}, {"member": "SiH3N(CH3)2", "note": "With shared crowding, none. MoCl3 leaves as fast as its vapour pressure in the model allows at 350 to 375 °C in rev-vdW-DF2; 350 to 450 °C in r²SCAN+rVV10; 375 °C in optB88-vdW. That rate is an upper bound, and the pressure can be several powers of ten off, so any etching, onset or end of growth there is unsure.", "rev-vdW-DF2": 423.0, "r²SCAN+rVV10": 523.0, "optB88-vdW": 423.0, "RPBE": 423.0}, {"member": "SiH4", "note": "With shared crowding, 523 K. MoCl3 leaves as fast as its vapour pressure in the model allows at 350 °C in rev-vdW-DF2; 350 to 450 °C in r²SCAN+rVV10. That rate is an upper bound, and the pressure can be several powers of ten off, so any etching, onset or end of growth there is unsure.", "rev-vdW-DF2": 473.0, "r²SCAN+rVV10": 548.0, "optB88-vdW": 473.0, "RPBE": 423.0}, {"member": "SiH4 and then H2", "note": "With shared crowding, 523 K. MoCl3 leaves as fast as its vapour pressure in the model allows at 350 °C in rev-vdW-DF2; 350 to 450 °C in r²SCAN+rVV10. That rate is an upper bound, and the pressure can be several powers of ten off, so any etching, onset or end of growth there is unsure. Such swings need the model's uniform layer, and may not be real.", "rev-vdW-DF2": 398.0, "r²SCAN+rVV10": 473.0, "optB88-vdW": 398.0, "RPBE": 423.0}, {"member": "SiHCl3 and then H2", "note": "With shared crowding, 623 K. MoCl3 leaves as fast as its vapour pressure in the model allows at 350 °C in rev-vdW-DF2; 350 to 425 °C in r²SCAN+rVV10. That rate is an upper bound, and the pressure can be several powers of ten off, so any etching, onset or end of growth there is unsure.", "rev-vdW-DF2": 398.0, "r²SCAN+rVV10": 498.0, "optB88-vdW": 398.0, "RPBE": 423.0}], "agreement": {"all methods but RPBE": {"on_each_member's_sign": {"agree": 9, "disagree": 0}, "on_each_pair's_order": {"agree": 10, "disagree": 0, "too_close_to_tell": 26}}, "all methods": {"on_each_member's_sign": {"agree": 9, "disagree": 0}, "on_each_pair's_order": {"agree": 0, "disagree": 0, "too_close_to_tell": 36}}, "r²SCAN+rVV10 against rev-vdW-DF2": {"on_each_member's_sign": {"agree": 9, "disagree": 0}, "on_each_pair's_order": {"agree": 13, "disagree": 0, "too_close_to_tell": 23}, "mean_difference": 83.3, "mean_absolute_difference_as_percent_of_the_mean_size": 19.0, "mean_absolute_difference_in_changes_between_members_as_percent_of_their_mean_size": 43.8}, "optB88-vdW against rev-vdW-DF2": {"on_each_member's_sign": {"agree": 9, "disagree": 0}, "on_each_pair's_order": {"agree": 16, "disagree": 0, "too_close_to_tell": 20}, "mean_difference": -5.56, "mean_absolute_difference_as_percent_of_the_mean_size": 1.3, "mean_absolute_difference_in_changes_between_members_as_percent_of_their_mean_size": 21.9}, "RPBE against rev-vdW-DF2": {"on_each_member's_sign": {"agree": 9, "disagree": 0}, "on_each_pair's_order": {"agree": 0, "disagree": 0, "too_close_to_tell": 36}, "mean_difference": -13.9, "mean_absolute_difference_as_percent_of_the_mean_size": 6.9, "mean_absolute_difference_in_changes_between_members_as_percent_of_their_mean_size": 87.5}}}, {"quantity": "the width of the film's window of self-limited growth up to 400 °C, in K (25 for each temperature in it)", "methods_and_checks": ["Our own mean-field simulations of thermal ALD on one face of the film, every 25 °C from 50 to 650 °C, with rate constants from plane-wave DFT: rev-vdW-DF2's structures and vibrations, and each functional's single points. Doses are 10 Pa of the precursor for 2 s and 100 Pa of each co-reactant for 10 s. optB88-vdW is close kin to rev-vdW-DF2, and RPBE has no dispersion, which can give a molecule a false barrier to landing. The model has only the film's own surface and buries free carbon only where a quantity says so, so it can miss the decomposition that ends a real window. It assumes that by-products never return, so that an uphill cycle can run, that a dose of Si or B limits itself, and that just one layer of a compound film can react in a cycle, and mixes freely. It also assumes that H and a co-reactant's own species don't crowd the precursor's, though in DFT's layers they do. Many windows rest on that, so a note gives rev-vdW-DF2's value with shared crowding where it differs. Each cycle has its own list of steps, whose choice can change a carbon-bearing precursor's growth hundreds of times, and decide whether there is any. A full layer can jam, since a step's products need their whole size in it, which can give a false lack of growth. Growth counts as the film's where it's near its composition, the precursor doesn't go on depositing with its residues, and no one foreign solid stays favoured, with over one atom a nm² of its foreign elements on the face, through all the doses (in unlimited growth, the precursor's) of the last cycle, or of most of the last ones where they swing. One usually is after some dose, so a real film may be impure. Growth doesn't count as self-limited where a longer dose of the precursor, or of a co-reactant with Al or Zn, was found to raise the deposit steeply, to several layers. All four functionals put every checked deposition from a halide, a carbonyl or RuO4 too far uphill, by about half of its enthalpy's mean size, so a lack of growth, or etching, may be false even where they agree. This model missed our pass mark against published processes (70% of each outcome right, and temperatures within 50 K, better than guessing their median and 75% in order). So did an earlier version, whose cases guided its changes. It ran at its own doses, on flat faces, and is fitted to no case, but wasn't built blind to any. Growth counted, self-limited or not, at any temperature that the paper tried, unless one foreign solid stayed favoured. The figures are rev-vdW-DF2's. Its new cases are too few for a pass. Of 6 processes that grew the metal, it grew it in 3, but all of those are just old cases with one more dose. In 6 that grew an oxide or a nitride, it grew no metal, but nothing else either. For 7 precursors, its temperatures of decomposition were a mean 219 K from the published ones (42% of the absolute temperature; +162 K with its sign), or 120 K (23%; +40 K) if their carbon can become graphite, against 85 K for guessing their median. Many of the published ones are only upper bounds, and one is disputed. On the old cases, which are no test of the changes, it grew the metal in 19 of the 24 that did (RPBE in 4, and rev-vdW-DF2 in 2 if every adsorbate crowds every other), and wrongly in 3 of the 11 that didn't. It was off by 78 K (16%; +58 K) in 18 lowest reported temperatures of growth, against 47 K for guessing, and by 267 K (50%; +255 K) in 8 of decomposition, or 126 K (24%; +37 K) with graphite, against 86 K. Temperatures outside 50 to 650 °C count as those ends, and without graphite 9 of the 15 precursors didn't decompose below 650 °C. Most of the processes that grew the metal burn the ligands of Ru, Rh or Ir, and none confirms the model's growth from a chloride, or of a silicide or an aluminide. The model also missed our pass mark on published processes for Co, Cu, Ni, Pt, W and four nitrides, with no silicide or aluminide among them. They were listed beforehand, but the model was then changed after runs on closely related cycles, and a few weren't calculated. In rev-vdW-DF2 it grew the metal in 13 of 15 that did (7 if every adsorbate crowds every other, and 4 in RPBE), though two of those were only a Cu precursor's own decomposition. The count stayed at 13 until more of nitrogen's steps were added, which made it 14, but that came after these results had been seen, so the gain is no test. It grew the metal in just 2 of 12 more that had been set aside as poorer tests. It grew a conducting nitride in 2 of 10 that did, and only from 450 °C. Of 28 that gave an oxide, another nitride or nothing, it wrongly grew the conductor in 11 (4 with that crowding), and nothing in 14. With O₂ or O₃ as the only co-reactant, all 12 processes of Co, Cu, Ni and W really gave oxides, but it gave the metal in 7. It was off by a mean 122 K (23% of the absolute temperature; +89 K with its sign) in 11 lowest reported temperatures of growth, most of all on the nitrides, against 79 K for guessing their median. In 11 temperatures of decomposition, many only bounds and none on Cu or Ni, it was off by 264 K (51%; +264 K), or 135 K (26%; +84 K) with graphite, against 66 K. Those figures count as 650 °C the 2 that didn't grow below that, and the 7 that didn't decompose (1 with graphite)."], "members": [{"member": "Si2Cl6 and then H2", "note": "With shared crowding, 50 K. MoCl3 leaves as fast as its vapour pressure in the model allows at 350 °C in rev-vdW-DF2; 350 to 425 °C in r²SCAN+rVV10. That rate is an upper bound, and the pressure can be several powers of ten off, so any etching, onset or end of growth there is unsure."}, {"member": "Si2H6", "note": "MoCl3 leaves as fast as its vapour pressure in the model allows at 350 °C in rev-vdW-DF2; 350 to 450 °C in r²SCAN+rVV10. That rate is an upper bound, and the pressure can be several powers of ten off, so any etching, onset or end of growth there is unsure."}, {"member": "Si3H8", "note": "MoCl3 leaves as fast as its vapour pressure in the model allows at 350 °C in rev-vdW-DF2; 350 to 450 °C in r²SCAN+rVV10. That rate is an upper bound, and the pressure can be several powers of ten off, so any etching, onset or end of growth there is unsure."}, {"member": "SiCl4 and then H2", "rev-vdW-DF2": 0.0, "r²SCAN+rVV10": 0.0, "optB88-vdW": 0.0, "RPBE": 0.0}, {"member": "SiH2I2", "note": "MoCl3 leaves as fast as its vapour pressure in the model allows at 350 °C in rev-vdW-DF2; 350 to 450 °C in r²SCAN+rVV10. That rate is an upper bound, and the pressure can be several powers of ten off, so any etching, onset or end of growth there is unsure."}, {"member": "SiH3CH3", "note": "With shared crowding, 100 K. MoCl3 leaves as fast as its vapour pressure in the model allows at 350 to 375 and 425 °C in r²SCAN+rVV10. That rate is an upper bound, and the pressure can be several powers of ten off, so any etching, onset or end of growth there is unsure.", "rev-vdW-DF2": 0.0, "r²SCAN+rVV10": 0.0, "optB88-vdW": 0.0, "RPBE": 0.0}, {"member": "SiH3Cl", "note": "With shared crowding, 0 K. MoCl3 leaves as fast as its vapour pressure in the model allows at 350 °C in rev-vdW-DF2; 350 to 450 °C in r²SCAN+rVV10. That rate is an upper bound, and the pressure can be several powers of ten off, so any etching, onset or end of growth there is unsure."}, {"member": "SiH3N(CH3)2", "note": "With shared crowding, 0 K. MoCl3 leaves as fast as its vapour pressure in the model allows at 350 to 375 °C in rev-vdW-DF2; 350 to 450 °C in r²SCAN+rVV10; 375 °C in optB88-vdW. That rate is an upper bound, and the pressure can be several powers of ten off, so any etching, onset or end of growth there is unsure."}, {"member": "SiH4", "note": "MoCl3 leaves as fast as its vapour pressure in the model allows at 350 °C in rev-vdW-DF2; 350 to 450 °C in r²SCAN+rVV10. That rate is an upper bound, and the pressure can be several powers of ten off, so any etching, onset or end of growth there is unsure."}, {"member": "SiH4 and then H2", "note": "MoCl3 leaves as fast as its vapour pressure in the model allows at 350 °C in rev-vdW-DF2; 350 to 450 °C in r²SCAN+rVV10. That rate is an upper bound, and the pressure can be several powers of ten off, so any etching, onset or end of growth there is unsure. Such swings need the model's uniform layer, and may not be real."}, {"member": "SiHCl3 and then H2", "note": "With shared crowding, 75 K. MoCl3 leaves as fast as its vapour pressure in the model allows at 350 °C in rev-vdW-DF2; 350 to 425 °C in r²SCAN+rVV10. That rate is an upper bound, and the pressure can be several powers of ten off, so any etching, onset or end of growth there is unsure."}]}]}